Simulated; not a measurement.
{"formula": "Bi(TeO3)F", "space_group": "Pca2_1", "property": "effective masses", "method": {"name": "r²SCAN without spin–orbit coupling or phonons, as the bare bands' conductivity masses, averaged over each edge's carriers at 300 K", "program": "The DFT code and BoltzTraP2 26.3.1"}, "notes": ["A carrier's mass is the harmonic mean over directions.", "The distance to the next band is the least at one k-point, among the states within 0.1 eV of the edge.", "Spin–orbit coupling on its heavy atoms can change the masses markedly.", "Coordinates of k are in the reciprocal axes of the conventional cell.", "The remaining notes are on the crystal's structure and ground state.", "With spin–orbit coupling a gap in r²SCAN is usually too narrow, so it needn't be nearer the real one than the gap without."], "caution": "Some of these results are doubtful; see the notes after them.", "structure": {"cell": {"a": 6.718, "b": 7.147, "c": 7.597}, "sites": [["Bi", "4a", 0.1512, 0.1601, 0], ["Te", "4a", 0.1893, 0.6453, 0.1773], ["O", "4a", 0.0582, 0.2309, 0.7041], ["O", "4a", 0.0871, 0.4667, 0.0174], ["O", "4a", 0.2042, 0.8239, 0.5195], ["F", "4a", 0.0748, 0.1579, 0.3124]], "relaxed_in": "r²SCAN", "starting_structure": "a guess, made by putting other elements into another crystal's structure, and relaxing or resizing it with learned potentials"}, "values": {"electron_mass_mₑ": 1.7, "electron_masses_by_direction_mₑ": {"along c": 1.2, "along b": 1.3, "along a": 6.4}, "electron_density_of_states_mass_mₑ": 3.3, "effective_density_of_conduction_states_at_300_K_per_cm3": 1.5e+20, "conduction_bottom_at": "near k = (0.2, 0.5, 0)", "distance_to_the_next_conduction_band_eV": 0.0, "hole_mass_mₑ": 3.6, "hole_masses_by_direction_mₑ": {"along c": 2.2, "along b": 4.4, "along a": 7.0}, "hole_density_of_states_mass_mₑ": 5.3, "effective_density_of_valence_states_at_300_K_per_cm3": 3e+20, "valence_top_at": "near k = (0.2, 0.5, 0)", "distance_to_the_next_valence_band_eV": 0.03}, "ground_state": {"method": "r²SCAN", "program": "dft", "energy_above_hull_meV_per_atom": 0, "magnetic_order": "none"}, "notes_on_the_results": {"notes": ["The remaining notes are on the crystal's structure and ground state.", "Without spin–orbit coupling, a wide gap in r²SCAN of an oxide of Bi is typically within about 10% of the measured edge of absorption."], "on_the_method": {"known_error": "We have no test on bands as narrow as its holes', whose masses depend strongly on the functional, and whose real carriers often hop as small polarons."}}, "run_times": {"this_property": ["r²SCAN single point with band energies, 6 runs (24 atoms, 36 k-points): from 14 s (bands at 36 k-points) to 68 s (bands at 320 k-points) on 16 vCPUs (AMD EPYC), summing to 4.8 min.", "r²SCAN single point with band energies (24 atoms, 36 k-points, bands at 2 k-points): 19 s on 4 vCPUs (AMD EPYC).", "BoltzTraP2, band interpolation and Boltzmann transport (24 atoms, 8 bands, 541 irreducible k-points): 13 s on 4 vCPUs (AMD EPYC).", "Together these used 79 vCPU-minutes."]}}